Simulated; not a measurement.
{"formula": "Zr4C3Sb", "space_group": "P6_3/mmc", "property": "plasma frequency and Fermi velocity", "method": {"name": "r²SCAN", "program": "The DFT code and BoltzTraP2 26.3.1", "known_error": "In our tests on 28 metals, its plasma frequencies missed the measured ones by 13% in the median and were mostly too high, most of all in the magnets Fe and FeSn, at 1.7 and 2.6 times the measured."}, "notes": ["BoltzTraP2 interpolated the bands from 560 irreducible k-points. The sums over the Fermi surface are at 300 K, without spin–orbit coupling. The plasma frequency is Drude's, unscreened. All electrons are taken to have one mean free path λ, which isn't calculated. Correlations that make electrons heavier are left out."], "values": {"plasma_frequency_eV": 4.14, "rms_fermi_velocity_1e5_m_per_s": 6.76, "resistivity_times_mean_free_path_1e-16_ohm_m2": 20.6, "lowest_plasma_frequency_eV": 2.75, "highest_plasma_frequency_eV": 4.68, "resistivity_times_mean_free_path_along_best_axis_1e-16_ohm_m2": 16.6, "resistivity_times_mean_free_path_along_worst_axis_1e-16_ohm_m2": 39.1}, "structure": {"cell": {"a": 3.388, "c": 24.919}, "sites": [["Zr", "4e", 0, 0, 0.157], ["Zr", "4f", "1/3", "2/3", 0.0524], ["C", "2a", 0, 0, 0], ["C", "4f", "1/3", "2/3", 0.6105], ["Sb", "2c", "1/3", "2/3", 0.25]], "relaxed_in": "r²SCAN", "starting_structure": "a guess, made by putting other elements into a known structure and scaling its cell"}, "ground_state": {"method": "r²SCAN", "program": "dft", "energy_above_hull_meV_per_atom": 1, "magnetic_order": "none"}, "notes_on_the_results": {"notes": ["The plasma frequency is 4.68 eV in the ab plane and 2.75 along c, with a root mean square of 4.14. On their own k-mesh, these sums have 0.22 states per eV and atom at the Fermi level.", "The resistivity times λ is 16.6 × 10⁻¹⁶ Ω m² in the ab plane and 39.1 along c, with a harmonic mean of 20.6."]}, "run_times": {"this_property": ["r²SCAN single point with band energies, 7 runs (16 atoms, 288 k-points): from 11 s (bands at 48 k-points) to 30 s (bands at 560 k-points) on 16 vCPUs, summing to 2.5 min.", "BoltzTraP2, band interpolation and Boltzmann transport, 4 runs (16 atoms): from 8 s (8 bands, 48 irreducible k-points) to 11 s (9 bands, 560 irreducible k-points) on 4 vCPUs (Intel Xeon), summing to 39 s.", "Together these used 42 vCPU-minutes."]}}